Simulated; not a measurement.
{"material": "Pmn2₁ AgCu₂PS₄(110) on I4₁/amd ZrSiO₄(110)", "family": "junctions of semiconductors and insulators", "design": {"substrate": "ZrSiO4", "film": "AgCu2PS4", "fit": 1}, "method": "One abrupt interface between two stoichiometric slabs in vacuum, at 0 K, with the film strained to the substrate. Indices are on the axes of each space group's standard setting. Each crystal was relaxed beforehand in r²SCAN+rVV10 in VASP. The learned potential PET-MAD ranked its faces and endings, and with D3 chose the arrangement, and but for magnetic metals and some other magnets set the film's thinning and inner displacements and each slab's far face, which DFT holds as they are. r²SCAN+rVV10 in our DFT code (PAW, 480 eV, dipole correction) relaxed up to 6 Å on each side of the interface, and the same atoms of each slab alone, for up to three pairs of endings. The values are those of the pair with the highest work of separation less the cost of its two cuts, which is the potential's less what the bare slabs gain in DFT. Band edges are those of the unstrained bulk crystals in HSE06, plus any spin–orbit shift from r²SCAN in VASP, lined up by the atoms' potentials in each slab's middle, and followed to the interface along any field there.", "check_against_measurements": {"summary": "The valence offsets were compared with published measurements on 103 pairs, whatever face was measured, and the conduction offsets on 40, many of them derived from measured gaps. They were 0.91 and 0.93 eV off (root mean square). Half of the valence offsets were within 0.38 eV, but 19 missed by over 1 eV, and the worst by 3.9 eV. Sorted afterwards, those with a face that is said to be made neutral by a partly filled plane, or with a warning of a field, did no better than predicting no change, and those with a gap of over 6 eV were about 1.2 eV off. The work and the dipole are unchecked. About a fifth of the library was added after this comparison: most of its magnets, ordered alloys and semimetals, every crystal of over 24 atoms, and those with Pr, Nd or a noble gas.", "properties": {"valence offset": {"bar": "missed, with a mean error in a change of 0.92 eV, against a bar of 0.35 and 1.76 for predicting no change", "least_change_taken_as_resolved": "0.95 eV"}, "conduction offset": {"bar": "missed, with a mean error in a change of 0.70 eV, against a bar of 0.35 and 1.42 for predicting no change", "least_change_taken_as_resolved": "0.95 eV"}}}, "warnings": ["Nothing tests how far the two crystals would react in time, or whether this interface could be grown. Other faces, endings or oxygen contents can give very different values."], "substrate": {"formula": "ZrSiO4", "space_group": "I4_1/amd", "lattice_lengths_A": [6.605, 6.605, 5.99], "face": "(110)", "cells_in_the_ending": 1, "outer_planes_before_relaxing": "O₂, ZrSi at 0.9 Å, O₂ at 1.7 Å, O₂ at 2.3 Å", "on_the_relaxed_bare_face": "each element's outermost atom lies at a depth of 0.0 Å for O, 0.8 Å for Si and 1.0 Å for Zr", "hse06_gap_eV": 6.49, "r2scan_rvv10_gap_without_spin_orbit_coupling_eV": 5.27, "spin_orbit_coupling_included": true, "bare_ionisation_energy_eV": 9.27, "bare_electron_affinity_eV": 2.78}, "film": {"formula": "AgCu2PS4", "space_group": "Pmn2_1", "lattice_lengths_A": [7.581, 6.244, 6.148], "face": "(110)", "cells_in_the_ending": 1, "outer_planes_before_relaxing": "AgS, CuS at 0.4 Å, CuS at 1.2 Å, PS at 1.7 Å", "on_the_relaxed_bare_face": "each element's outermost atom lies at a depth of 0.0 Å for S, 0.4 Å for Ag, 1.0 Å for Cu and 1.7 Å for P", "note": "The lattice lengths are the unstrained crystal's, and the bare levels the strained film's.", "hse06_gap_eV": 2.49, "r2scan_rvv10_gap_without_spin_orbit_coupling_eV": 1.58, "spin_orbit_coupling_included": true, "bare_ionisation_energy_eV": 5.58, "bare_electron_affinity_eV": 3.09}, "fit": "1 cell of AgCu₂PS₄(110) on 2 of ZrSiO₄(110), with [001] along [001], in 56.0 Å² and 160 atoms; the film is strained by −2.6% and −4.9% in the plane and +4.2% along its normal", "values": {"valence_offset_eV": 3.21, "conduction_offset_eV": -0.78, "work_of_separation_J_per_m2": 0.39, "shortest_distance_across_A": 2.18, "interface_dipole_eV": -0.47, "alignment": "straddling (type I), with the lower conduction edge in AgCu₂PS₄ and the higher valence edge in AgCu₂PS₄"}, "standard_errors": {}, "definitions": {"valence_offset_eV": "The film's valence edge less the substrate's.", "conduction_offset_eV": "The film's conduction edge less the substrate's.", "work_of_separation_J_per_m2": "The energy to part the interface into two relaxed slabs, with the film still strained.", "shortest_distance_across_A": "The shortest distance between an atom of the substrate and one of the film.", "interface_dipole_eV": "How far joining raises the film's levels against the substrate's, from where a common vacuum level puts them."}, "search": ["the learned potential PET-MAD, with D3's dispersion, relaxed 32 placings, and has a work of separation of 0.50 J/m² for this one", "ZrSiO₄ ends, before relaxing and in one cell of its face, in O₂, ZrSi at 0.9 Å, O₂ at 1.7 Å, O₂ at 2.3 Å", "AgCu₂PS₄ ends, before relaxing and in one cell of its face, in AgS, CuS at 0.4 Å, CuS at 1.2 Å, PS at 1.7 Å"], "other_endings": [], "bonding": "shortest distance across 2.18 Å (Cu–O, the film's atom first); contacts within 1.17 times their covalent radii and 0.7 Å of both atoms' shortest: Cu–O 1.8 per nm² at 2.18 Å, Ag–O 1.8 per nm² at 2.34 Å, S–Zr 3.6 per nm² at 2.89–2.99 Å", "structure": {"cell_A": [[3.233, 5.042, 0.0], [-7.864, 5.042, 0.0], [0.0, 0.0, 51.84]], "symbols": "O O Zr Si O O O O Zr Si O O O O Zr Si O O O O Zr Si O O O O Zr Si O O O O Zr Si O O O O Zr Si O O O O Zr Si O O O O Zr Si O O O O Zr Si O O O O Zr Si O O O O Zr Si O O O O Zr Si O O O O Zr Si O O O O Zr Si O O O O Zr Si O O Ag S Cu S Cu S P S S P S Cu S Cu S Ag Ag S Cu S Cu S P S S P S Cu S Cu S Ag Ag S Cu S Cu S P S S P S Cu S Cu S Ag Ag S Cu S Cu S P S S P S Cu S Cu S Ag", "substrate_atoms": 96, "positions_from_the_learned_potential_A": [[-3.67, 6.14, 6.62], [-0.95, 3.94, 6.61], [0.46, 5.04, 7.65], [-1.16, 2.52, 7.41], [-4.83, 7.28, 8.35], [0.18, 2.82, 8.37], [-6.54, 5.46, 9.05], [1.9, 4.63, 9.06], [1.62, 2.52, 9.88], [-2.32, 5.04, 9.91], [-0.14, 1.36, 10.77], [-4.49, 8.72, 10.77], [0.6, 3.68, 11.36], [-5.23, 6.41, 11.36], [-1.16, 2.52, 12.23], [0.46, 5.04, 12.23], [-0.85, 4.6, 13.09], [-3.79, 5.48, 13.09], [-4.94, 8.0, 13.7], [0.31, 2.08, 13.7], [-2.32, 5.04, 14.57], [1.62, 2.52, 14.57], [1.47, 3.89, 15.43], [-6.1, 6.2, 15.43], [-3.33, 6.2, 16.04], [-1.3, 3.89, 16.04], [-5.09, 5.04, 16.9], [-1.16, 2.52, 16.9], [-4.78, 7.12, 17.76], [0.15, 2.96, 17.76], [-6.56, 5.48, 18.38], [1.93, 4.6, 18.38], [1.62, 2.52, 19.24], [-2.32, 5.04, 19.24], [-0.15, 1.36, 20.11], [-4.49, 8.72, 20.11], [0.59, 3.68, 20.74], [-5.22, 6.4, 20.73], [-1.17, 2.52, 21.57], [0.45, 5.05, 21.6], [-0.86, 4.62, 22.47], [-3.76, 5.46, 22.47], [-4.87, 7.92, 23.08], [0.28, 2.11, 23.04], [-7.83, 5.05, 23.83], [-6.23, 7.5, 23.91], [1.58, 3.89, 24.67], [-6.25, 6.11, 24.73], [-1.35, 1.09, 6.62], [-3.26, 8.98, 6.61], [-5.09, 5.04, 7.65], [-3.47, 7.56, 7.41], [-2.51, 2.24, 8.35], [-2.13, 7.86, 8.37], [-0.99, 5.46, 9.05], [-3.65, 4.63, 9.06], [-3.93, 2.52, 9.88], [3.23, 5.04, 9.91], [-2.45, 6.4, 10.77], [-2.18, 3.68, 10.77], [-4.95, 3.68, 11.36], [0.32, 6.41, 11.36], [-3.47, 7.56, 12.23], [-5.09, 5.04, 12.23], [-6.39, 4.6, 13.09], [1.76, 5.48, 13.09], [-2.63, 2.96, 13.7], [-2.0, 7.12, 13.7], [-4.63, 10.08, 14.57], [-0.7, 7.56, 14.57], [-4.08, 3.89, 15.43], [-0.55, 6.2, 15.43], [-1.01, 1.15, 16.04], [-3.62, 8.93, 16.04], [0.46, 5.04, 16.9], [-3.47, 7.56, 16.9], [-2.46, 2.08, 17.76], [-2.17, 8.0, 17.76], [-1.01, 5.48, 18.38], [-3.62, 4.6, 18.38], [-0.7, 7.56, 19.24], [-4.63, 10.08, 19.24], [-2.45, 6.4, 20.12], [-2.18, 3.68, 20.12], [-4.93, 3.67, 20.74], [0.3, 6.42, 20.75], [-3.47, 7.55, 21.56], [-5.06, 5.04, 21.59], [-6.4, 4.6, 22.42], [1.76, 5.49, 22.46], [-2.61, 2.96, 23.12], [-2.07, 7.2, 23.12], [-2.27, 5.06, 23.9], [-3.97, 2.59, 23.98], [-3.99, 3.95, 24.86], [-0.69, 6.23, 24.78], [-0.86, 5.33, 44.74], [-2.23, 1.72, 45.23], [-3.65, 3.03, 44.17], [-3.27, 5.21, 44.53], [-5.72, 8.34, 43.2], [-4.5, 10.0, 43.92], [-1.08, 1.5, 43.53], [-0.03, 3.28, 43.44], [-2.21, 7.92, 42.96], [-3.19, 6.13, 42.7], [-5.14, 6.5, 42.2], [-6.46, 4.66, 42.05], [1.15, 6.28, 41.7], [-0.19, 4.47, 41.53], [-2.35, 5.1, 41.11], [-3.8, 3.07, 41.04], [-5.32, 7.72, 40.08], [-7.24, 4.73, 39.96], [-0.88, 1.31, 39.75], [0.15, 3.29, 39.59], [-2.73, 6.09, 39.12], [-1.52, 7.94, 38.7], [-5.94, 4.53, 38.37], [-4.76, 6.2, 38.19], [1.07, 6.01, 37.95], [0.01, 4.26, 37.77], [-1.97, 4.67, 37.44], [-3.15, 2.78, 37.04], [-3.67, 9.31, 36.56], [-5.01, 7.54, 36.41], [0.74, 3.18, 36.16], [-0.63, 1.14, 35.97], [-2.13, 5.62, 35.13], [-4.05, 2.67, 34.97], [-5.56, 4.31, 34.72], [-4.54, 6.29, 34.56], [0.45, 4.05, 34.09], [1.66, 5.9, 33.67], [-2.76, 2.49, 33.34], [-1.58, 4.16, 33.16], [-3.61, 9.02, 32.93], [-4.67, 7.27, 32.75], [1.21, 2.63, 32.42], [0.03, 0.74, 32.02], [-0.49, 7.28, 31.54], [-1.86, 5.5, 31.39], [-3.96, 6.26, 31.08], [-5.28, 4.17, 31.01], [0.84, 3.67, 30.15], [-0.85, 0.58, 29.96], [-2.43, 2.15, 29.65], [-1.58, 4.23, 29.53], [-4.2, 7.13, 28.99], [-2.83, 8.93, 28.69], [-7.33, 5.48, 28.41], [-6.33, 7.24, 28.2], [-0.58, 6.93, 27.92], [-1.72, 5.21, 27.71], [-3.55, 5.87, 27.16], [-4.52, 3.83, 26.89], [2.88, 4.87, 26.65], [0.98, 3.66, 26.64], [-1.18, 3.85, 26.23], [-2.05, 1.47, 26.17]], "relaxed_positions_A": [[-3.67, 6.14, 6.62], [-0.95, 3.94, 6.61], [0.46, 5.04, 7.65], [-1.16, 2.52, 7.41], [-4.83, 7.28, 8.35], [0.18, 2.82, 8.37], [-6.54, 5.46, 9.05], [1.9, 4.63, 9.06], [1.62, 2.52, 9.88], [-2.32, 5.04, 9.91], [-0.14, 1.36, 10.77], [-4.49, 8.72, 10.77], [0.6, 3.68, 11.36], [-5.23, 6.41, 11.36], [-1.16, 2.52, 12.23], [0.46, 5.04, 12.23], [-0.85, 4.6, 13.09], [-3.79, 5.48, 13.09], [-4.94, 8.0, 13.7], [0.31, 2.08, 13.7], [-2.32, 5.04, 14.57], [1.62, 2.52, 14.57], [1.47, 3.89, 15.43], [-6.1, 6.2, 15.43], [-3.33, 6.2, 16.04], [-1.3, 3.89, 16.04], [-5.09, 5.04, 16.9], [-1.16, 2.52, 16.9], [-4.78, 7.12, 17.76], [0.15, 2.96, 17.76], [-6.56, 5.48, 18.38], [1.93, 4.6, 18.38], [1.62, 2.52, 19.24], [-2.32, 5.04, 19.24], [-0.15, 1.37, 20.09], [-4.49, 8.72, 20.1], [0.6, 3.69, 20.71], [-5.24, 6.41, 20.71], [-1.16, 2.53, 21.57], [0.47, 5.05, 21.58], [-0.83, 4.62, 22.46], [-3.72, 5.48, 22.39], [-4.85, 7.9, 23.09], [0.3, 2.12, 23.02], [-7.83, 5.05, 23.83], [-6.23, 7.52, 23.92], [1.6, 3.91, 24.67], [-6.3, 6.13, 24.75], [-1.35, 1.09, 6.62], [-3.26, 8.98, 6.61], [-5.09, 5.04, 7.65], [-3.47, 7.56, 7.41], [-2.51, 2.24, 8.35], [-2.13, 7.86, 8.37], [-0.99, 5.46, 9.05], [-3.65, 4.63, 9.06], [-3.93, 2.52, 9.88], [3.23, 5.04, 9.91], [-2.45, 6.4, 10.77], [-2.18, 3.68, 10.77], [-4.95, 3.68, 11.36], [0.32, 6.41, 11.36], [-3.47, 7.56, 12.23], [-5.09, 5.04, 12.23], [-6.39, 4.6, 13.09], [1.76, 5.48, 13.09], [-2.63, 2.96, 13.7], [-2.0, 7.12, 13.7], [-4.63, 10.08, 14.57], [-0.7, 7.56, 14.57], [-4.08, 3.89, 15.43], [-0.55, 6.2, 15.43], [-1.01, 1.15, 16.04], [-3.62, 8.93, 16.04], [0.46, 5.04, 16.9], [-3.47, 7.56, 16.9], [-2.46, 2.08, 17.76], [-2.17, 8.0, 17.76], [-1.01, 5.48, 18.38], [-3.62, 4.6, 18.38], [-0.7, 7.56, 19.24], [-4.63, 10.08, 19.24], [-2.45, 6.41, 20.09], [-2.17, 3.68, 20.1], [-4.93, 3.68, 20.7], [0.3, 6.41, 20.73], [-3.46, 7.56, 21.56], [-5.06, 5.05, 21.57], [-6.39, 4.61, 22.41], [1.79, 5.49, 22.42], [-2.57, 2.92, 23.09], [-2.04, 7.22, 23.08], [-2.27, 5.07, 23.89], [-3.95, 2.64, 23.96], [-3.92, 4.07, 24.72], [-0.72, 6.29, 24.81], [-0.96, 5.25, 44.91], [-2.33, 1.64, 45.4], [-3.76, 2.95, 44.34], [-3.37, 5.13, 44.7], [-5.82, 8.26, 43.37], [-4.6, 9.92, 44.09], [-1.18, 1.42, 43.7], [-0.13, 3.2, 43.62], [-2.31, 7.84, 43.14], [-3.29, 6.05, 42.87], [-5.24, 6.42, 42.37], [-6.57, 4.58, 42.22], [1.04, 6.2, 41.87], [-0.29, 4.39, 41.7], [-2.45, 5.02, 41.28], [-3.9, 2.99, 41.21], [-5.42, 7.64, 40.25], [-7.34, 4.65, 40.14], [-0.98, 1.23, 39.92], [0.05, 3.21, 39.76], [-2.83, 6.01, 39.29], [-1.62, 7.86, 38.87], [-6.05, 4.45, 38.54], [-4.87, 6.12, 38.36], [0.97, 5.93, 38.12], [-0.09, 4.18, 37.95], [-2.07, 4.59, 37.61], [-3.25, 2.7, 37.21], [-3.77, 9.23, 36.73], [-5.12, 7.46, 36.59], [0.63, 3.1, 36.33], [-0.74, 1.06, 36.14], [-2.23, 5.54, 35.3], [-4.15, 2.59, 35.14], [-5.66, 4.23, 34.89], [-4.64, 6.21, 34.74], [0.34, 3.97, 34.27], [1.56, 5.82, 33.84], [-2.87, 2.41, 33.52], [-1.69, 4.08, 33.33], [-3.72, 8.94, 33.1], [-4.77, 7.19, 32.92], [1.11, 2.55, 32.59], [-0.07, 0.66, 32.19], [-0.59, 7.2, 31.71], [-1.9, 5.39, 31.53], [-4.02, 6.16, 31.29], [-5.33, 4.11, 31.23], [0.88, 3.55, 30.3], [-1.0, 0.58, 30.13], [-2.55, 2.18, 29.81], [-1.55, 4.17, 29.65], [-4.38, 6.96, 29.2], [-3.11, 8.81, 29.02], [-7.49, 5.42, 28.6], [-6.44, 7.14, 28.3], [-0.57, 6.82, 28.0], [-1.77, 5.14, 27.83], [-3.65, 5.74, 27.37], [-4.62, 3.8, 27.65], [2.81, 4.84, 26.78], [0.94, 3.6, 26.72], [-1.2, 3.84, 26.28], [-2.08, 1.46, 26.19]], "largest_force_eV_per_A": 0.058}, "run_times": ["structure search with the learned potential PET-MAD and D3 (160 atoms): 344 s on 16 vCPUs (Intel Xeon).", "r²SCAN+rVV10 potentials and edges of a bulk crystal in our DFT code, 2 runs (12 to 16 atoms): 5 to 9 s each on 16 vCPUs (AMD EPYC).", "HSE06 band edges of a bulk crystal in our DFT code, 2 runs (12 to 16 atoms): 9 to 15 s each on 16 vCPUs (AMD EPYC).", "r²SCAN+rVV10 relaxation of a slab in our DFT code, 3 runs (64 to 160 atoms): 67 to 1,043 s each on 16 vCPUs (AMD EPYC, Intel Xeon).", "r²SCAN+rVV10 single point of a slab in our DFT code, 3 runs (64 to 160 atoms): 29 to 181 s each on 16 vCPUs (AMD EPYC, Intel Xeon)."]}